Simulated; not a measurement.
{"material": "P4₂/mnm SnO₂(100) on Pnma CaSc₂O₄(001)", "family": "junctions of semiconductors and insulators", "design": {"substrate": "CaSc2O4", "film": "SnO2", "fit": 1}, "method": "One abrupt interface between two stoichiometric slabs in vacuum, at 0 K, with the film strained to the substrate. Indices are on the axes of each space group's standard setting. Each crystal was relaxed beforehand in r²SCAN+rVV10 in VASP. The learned potential PET-MAD ranked its faces and endings, and with D3 chose the arrangement, and but for magnetic metals and some other magnets set the film's thinning and inner displacements and each slab's far face, which DFT holds as they are. r²SCAN+rVV10 in our DFT code (PAW, 480 eV, dipole correction) relaxed up to 6 Å on each side of the interface, and the same atoms of each slab alone, for up to three pairs of endings. The values are those of the pair with the highest work of separation less the cost of its two cuts, which is the potential's less what the bare slabs gain in DFT. Band edges are those of the unstrained bulk crystals in HSE06, plus any spin–orbit shift from r²SCAN in VASP, lined up by the atoms' potentials in each slab's middle, and followed to the interface along any field there.", "check_against_measurements": {"summary": "The valence offsets were compared with published measurements on 103 pairs, whatever face was measured, and the conduction offsets on 40, many of them derived from measured gaps. They were 0.91 and 0.93 eV off (root mean square). Half of the valence offsets were within 0.38 eV, but 19 missed by over 1 eV, and the worst by 3.9 eV. Sorted afterwards, those with a face that is said to be made neutral by a partly filled plane, or with a warning of a field, did no better than predicting no change, and those with a gap of over 6 eV were about 1.2 eV off. The work and the dipole are unchecked. About a fifth of the library was added after this comparison: most of its magnets, ordered alloys and semimetals, every crystal of over 24 atoms, and those with Pr, Nd or a noble gas.", "properties": {"valence offset": {"bar": "missed, with a mean error in a change of 0.92 eV, against a bar of 0.35 and 1.76 for predicting no change", "least_change_taken_as_resolved": "0.95 eV"}, "conduction offset": {"bar": "missed, with a mean error in a change of 0.70 eV, against a bar of 0.35 and 1.42 for predicting no change", "least_change_taken_as_resolved": "0.95 eV"}}}, "warnings": ["Only those faces of CaSc₂O₄ that have small cells were tried, so it may have one of lower energy.", "Nothing tests how far the two crystals would react in time, or whether this interface could be grown. Other faces, endings or oxygen contents can give very different values."], "substrate": {"formula": "CaSc2O4", "space_group": "Pnma", "lattice_lengths_A": [9.422, 3.139, 11.103], "face": "(001)", "cells_in_the_ending": 1, "outer_planes_before_relaxing": "O, CaO at 0.6 Å, Sc₂ at 1.2 Å, O at 1.6 Å", "on_the_relaxed_bare_face": "each element's outermost atom lies at a depth of 0.0 Å for O, 0.8 Å for Ca and 0.9 Å for Sc", "hse06_gap_eV": 5.2, "r2scan_rvv10_gap_without_spin_orbit_coupling_eV": 3.99, "spin_orbit_coupling_included": false, "bare_ionisation_energy_eV": 6.77, "bare_electron_affinity_eV": 1.58}, "film": {"formula": "SnO2", "space_group": "P4_2/mnm", "lattice_lengths_A": [4.752, 4.752, 3.205], "face": "(100)", "cells_in_the_ending": 1, "outer_planes_before_relaxing": "O, Sn at 0.9 Å, O at 1.8 Å, O at 2.4 Å", "on_the_relaxed_bare_face": "each element's outermost atom lies at a depth of 0.0 Å for O and 1.0 Å for Sn", "note": "The lattice lengths are the unstrained crystal's, and the bare levels the strained film's.", "hse06_gap_eV": 2.85, "r2scan_rvv10_gap_without_spin_orbit_coupling_eV": 1.75, "spin_orbit_coupling_included": true, "bare_ionisation_energy_eV": 9.31, "bare_electron_affinity_eV": 6.46}, "fit": "2 cells of SnO₂(100) on 1 of CaSc₂O₄(001), with [001] along [010], in 29.6 Å² and 104 atoms; the film is strained by −0.9% and −2.0% in the plane and +1.7% along its normal", "values": {"valence_offset_eV": -1.26, "conduction_offset_eV": -3.6, "work_of_separation_J_per_m2": 1.72, "shortest_distance_across_A": 2.03, "interface_dipole_eV": 1.28, "alignment": "staggered (type II), with the lower conduction edge in SnO₂ and the higher valence edge in CaSc₂O₄"}, "standard_errors": {}, "definitions": {"valence_offset_eV": "The film's valence edge less the substrate's.", "conduction_offset_eV": "The film's conduction edge less the substrate's.", "work_of_separation_J_per_m2": "The energy to part the interface into two relaxed slabs, with the film still strained.", "shortest_distance_across_A": "The shortest distance between an atom of the substrate and one of the film.", "interface_dipole_eV": "How far joining raises the film's levels against the substrate's, from where a common vacuum level puts them."}, "search": ["the learned potential PET-MAD, with D3's dispersion, relaxed 32 placings, and has a work of separation of 1.87 J/m² for this one", "CaSc₂O₄ ends, before relaxing and in one cell of its face, in O, CaO at 0.6 Å, Sc₂ at 1.2 Å, O at 1.6 Å", "SnO₂ ends, before relaxing and in one cell of its face, in O, Sn at 0.9 Å, O at 1.8 Å, O at 2.4 Å"], "other_endings": [], "bonding": "shortest distance across 2.03 Å (Sn–O, the film's atom first); contacts within 1.17 times their covalent radii and 0.7 Å of both atoms' shortest: Sn–O 3.4 per nm² at 2.03 Å, O–Sc 3.4 per nm² at 2.20 Å, O–Ca 6.8 per nm² at 2.36–2.83 Å", "structure": {"cell_A": [[3.139, 0.0, 0.0], [0.0, 9.422, 0.0], [0.0, 0.0, 56.0]], "symbols": "O O Ca Sc Sc O O O O Sc Sc Ca O O O O Ca Sc Sc O O O O Sc Sc Ca O O O O Ca Sc Sc O O O O Sc Sc Ca O O O O Ca Sc Sc O O O O Sc Sc Ca O O O Sn O O Sn O O Sn O O Sn O O Sn O O Sn O O Sn O O Sn O O Sn O O Sn O O Sn O O Sn O O Sn O O Sn O O Sn O O Sn O", "substrate_atoms": 56, "positions_from_the_learned_potential_A": [[2.36, 0.22, 7.39], [0.79, 6.76, 7.97], [2.36, 2.31, 8.14], [2.36, 5.64, 8.44], [0.79, 8.82, 8.3], [0.79, 4.05, 8.5], [0.79, 1.34, 9.49], [2.36, 8.34, 9.92], [2.36, 5.46, 10.44], [2.36, 0.75, 10.84], [0.79, 4.04, 10.85], [0.78, 7.19, 11.23], [2.36, 2.82, 11.53], [0.79, 0.24, 12.05], [0.78, 4.91, 12.74], [2.35, 7.46, 13.22], [0.78, 2.41, 13.44], [0.78, 8.75, 13.89], [2.35, 5.46, 13.95], [2.35, 0.75, 14.29], [2.35, 3.54, 14.88], [0.78, 5.88, 15.4], [0.78, 8.67, 15.98], [0.78, 3.96, 16.33], [2.35, 0.67, 16.38], [2.35, 7.01, 16.84], [0.78, 1.96, 17.05], [2.35, 4.51, 17.54], [2.35, 9.23, 18.29], [0.78, 6.67, 18.77], [2.35, 2.3, 18.99], [2.35, 5.38, 19.44], [0.78, 8.67, 19.5], [0.78, 3.96, 19.84], [0.78, 1.17, 20.43], [2.35, 8.25, 20.95], [2.35, 5.47, 21.53], [2.35, 0.75, 21.88], [0.78, 4.04, 21.93], [0.78, 7.12, 22.39], [2.35, 2.75, 22.6], [0.78, 0.2, 23.09], [0.81, 4.96, 23.78], [2.34, 7.48, 24.29], [0.78, 2.41, 24.6], [0.75, 8.75, 25.0], [2.38, 5.48, 25.0], [2.31, 0.73, 25.33], [2.4, 3.64, 25.9], [0.84, 5.91, 26.45], [0.71, 8.67, 27.13], [0.93, 3.97, 27.41], [2.26, 0.79, 27.39], [2.39, 6.99, 27.84], [0.69, 2.0, 27.56], [2.54, 4.52, 28.65], [3.02, 3.46, 48.61], [1.45, 2.84, 47.56], [3.02, 1.74, 46.7], [1.45, 4.16, 46.02], [3.02, 5.14, 45.13], [1.45, 1.37, 44.2], [3.02, 3.72, 43.65], [1.45, 2.8, 42.71], [3.02, 1.92, 41.73], [1.45, 4.28, 41.28], [3.02, 5.15, 40.3], [1.45, 1.32, 39.32], [3.02, 3.67, 38.86], [1.45, 2.8, 37.88], [3.02, 1.92, 36.9], [1.45, 4.28, 36.45], [3.02, 5.15, 35.47], [1.45, 1.36, 34.43], [3.01, 3.75, 33.9], [1.46, 2.87, 32.96], [3.06, 1.97, 31.92], [1.31, 4.27, 31.37], [2.81, 5.35, 30.51], [1.82, 0.46, 29.5], [3.02, 8.17, 48.61], [1.45, 7.56, 47.56], [3.02, 6.45, 46.7], [1.45, 8.87, 46.02], [3.02, 0.43, 45.13], [1.45, 6.08, 44.2], [3.02, 8.43, 43.65], [1.45, 7.51, 42.71], [3.02, 6.63, 41.73], [1.45, 8.99, 41.28], [3.02, 0.44, 40.3], [1.45, 6.03, 39.32], [3.02, 8.39, 38.86], [1.45, 7.51, 37.88], [3.02, 6.63, 36.9], [1.45, 8.99, 36.45], [3.02, 0.44, 35.47], [1.45, 6.0, 34.53], [3.03, 8.35, 34.1], [1.44, 7.45, 33.15], [2.99, 6.57, 32.19], [1.65, 8.97, 31.83], [0.16, 0.32, 30.78], [1.16, 6.54, 29.76]], "relaxed_positions_A": [[2.36, 0.22, 7.39], [0.79, 6.76, 7.97], [2.36, 2.31, 8.14], [2.36, 5.64, 8.44], [0.79, 8.82, 8.3], [0.79, 4.05, 8.5], [0.79, 1.34, 9.49], [2.36, 8.34, 9.92], [2.36, 5.46, 10.44], [2.36, 0.75, 10.84], [0.79, 4.04, 10.85], [0.78, 7.19, 11.23], [2.36, 2.82, 11.53], [0.79, 0.24, 12.05], [0.78, 4.91, 12.74], [2.35, 7.46, 13.22], [0.78, 2.41, 13.44], [0.78, 8.75, 13.89], [2.35, 5.46, 13.95], [2.35, 0.75, 14.29], [2.35, 3.54, 14.88], [0.78, 5.88, 15.4], [0.78, 8.67, 15.98], [0.78, 3.96, 16.33], [2.35, 0.67, 16.38], [2.35, 7.01, 16.84], [0.78, 1.96, 17.05], [2.35, 4.51, 17.54], [2.35, 9.23, 18.29], [0.78, 6.67, 18.77], [2.35, 2.3, 18.99], [2.35, 5.38, 19.44], [0.78, 8.67, 19.5], [0.78, 3.96, 19.84], [0.78, 1.17, 20.43], [2.35, 8.25, 20.95], [2.35, 5.47, 21.53], [2.35, 0.75, 21.88], [0.78, 4.04, 21.93], [0.78, 7.12, 22.39], [2.35, 2.75, 22.6], [0.78, 0.2, 23.09], [0.81, 4.95, 23.81], [2.34, 7.49, 24.33], [0.78, 2.42, 24.57], [0.75, 8.76, 24.98], [2.38, 5.48, 25.01], [2.31, 0.75, 25.34], [2.4, 3.64, 25.94], [0.83, 5.91, 26.47], [0.71, 8.68, 27.15], [0.91, 3.97, 27.4], [2.27, 0.8, 27.38], [2.37, 7.01, 27.83], [0.7, 2.01, 27.63], [2.53, 4.55, 28.67], [3.03, 3.43, 48.61], [1.46, 2.82, 47.56], [3.03, 1.71, 46.7], [1.46, 4.14, 46.02], [3.03, 5.11, 45.13], [1.46, 1.34, 44.2], [3.04, 3.69, 43.64], [1.46, 2.77, 42.71], [3.03, 1.9, 41.73], [1.46, 4.25, 41.28], [3.03, 5.13, 40.3], [1.47, 1.29, 39.32], [3.04, 3.65, 38.86], [1.46, 2.77, 37.88], [3.03, 1.9, 36.9], [1.46, 4.25, 36.45], [3.03, 5.13, 35.47], [1.47, 1.35, 34.45], [3.04, 3.72, 33.92], [1.48, 2.85, 32.94], [3.09, 1.92, 31.94], [1.33, 4.25, 31.4], [2.83, 5.35, 30.51], [1.83, 0.45, 29.51], [3.03, 8.14, 48.61], [1.46, 7.53, 47.56], [3.03, 6.42, 46.7], [1.46, 8.85, 46.02], [3.03, 0.4, 45.13], [1.46, 6.05, 44.2], [3.04, 8.4, 43.64], [1.46, 7.48, 42.71], [3.03, 6.61, 41.73], [1.46, 8.96, 41.28], [3.03, 0.41, 40.3], [1.47, 6.0, 39.32], [3.04, 8.36, 38.86], [1.46, 7.48, 37.88], [3.03, 6.61, 36.9], [1.46, 8.96, 36.45], [3.03, 0.41, 35.47], [1.46, 5.99, 34.56], [3.04, 8.32, 34.12], [1.45, 7.42, 33.15], [3.0, 6.52, 32.23], [1.66, 8.95, 31.85], [0.19, 0.28, 30.77], [1.18, 6.58, 29.83]], "largest_force_eV_per_A": 0.042}, "run_times": ["structure search with the learned potential PET-MAD and D3 (104 atoms): 404 s on 16 vCPUs (AMD EPYC).", "r²SCAN+rVV10 potentials and edges of a bulk crystal in our DFT code, 2 runs (6 to 28 atoms): 6 to 17 s each on 16 vCPUs (Intel Xeon).", "HSE06 band edges of a bulk crystal in our DFT code (28 atoms): 17 s on 60 vCPUs (AMD EPYC).", "HSE06 band edges of a bulk crystal in our DFT code (6 atoms): 5 s on 16 vCPUs (AMD EPYC).", "r²SCAN+rVV10 relaxation of a slab in our DFT code, 3 runs (48 to 104 atoms): 46 to 444 s each on 16 vCPUs (AMD EPYC).", "r²SCAN+rVV10 single point of a slab in our DFT code, 3 runs (48 to 104 atoms): 21 to 155 s each on 16 vCPUs (AMD EPYC, Intel Xeon)."]}